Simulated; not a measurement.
{"subject": "Segregation of F to the Σ5 (310)[001] symmetric tilt boundary of Al (fcc)", "series": ["Guests at the Σ5 (310)[001] symmetric tilt boundary of Al (fcc), in which the guest changes", "F at the grain boundaries of Al (fcc), in which the boundary changes", "F at the Σ5 (310)[001] symmetric tilt boundary of fcc metals, in which the host changes"], "method": "Plane-wave PAW r²SCAN, at a cutoff of 570 eV, with no spin–orbit coupling, zero-point energy or entropy. The periodic cell has 176 sites and one guest for every 1.01 nm² of the boundary, 10.2 Å from its images. Its size is fixed, and its second boundary, whose atoms are held, is 14.3 Å away. The learned potential PET-MAD proposed forms at the boundary from 54 starts. r²SCAN relaxed 7 of those forms, mostly the likeliest to be lowest. The perfect crystal, in a cell of 256 sites, was searched likewise. The starts had the guest both on sites and in holes, and an atom that it replaces goes to the perfect crystal. A guest beside a vacancy wasn't tried, and a large one may lie lower there. Relaxations ran to 0.015 eV/Å, looser than the program's default, on 4 k-points with a Gaussian smearing of 0.25 eV. Each energy is a single point on 19 k-points, at a smearing of 0.15 eV, with a search for lower electronic states, extrapolated to no smearing. In those the program solves a few k-points and interpolates to the rest, which isn't its default, and the search's trials take a coarser mesh. The other cells' meshes are about as dense. The other methods are such single points on r²SCAN's lowest structures, scaled to their own volume of Al: PBEsol (510 eV, lengths × 1.0048) and RPBE (510 eV, lengths × 1.0177). Neighbours are an element's atoms up to 1.25 times as far as its nearest. A Bader charge is left out where the program warned that the basins are ill-defined. A segregation energy is a form's energy less that of the guest's lowest form in the perfect crystal, so a negative one means that the boundary binds it. Whether the guest would dissolve or precipitate isn't tested.", "known_errors": "In our tests on 14 cases in metals, twice the area moved the lowest segregation energy by 0.04 eV on average (6% of the mean size, and at most 0.20 eV), and the change in the work of separation by 0.05 eV on average (5% of the mean size, and at most 0.39 eV). Harder searches on other potentials found a form over 0.05 eV lower, in the bulk or at the boundary, in none of 40 random cases, and on the faces in 1 of 40.", "lab_check": "This sort missed its lab check, of segregation energies in metals. Differences between guests' enthalpies in one metal were off by 0.43 eV, or 139% of their measured size. The median of three of our higher-energy boundaries stood for a polycrystal. Ours is the lowest site's energy at 0 K, while a measurement is made hot, and averages over many sites.", "clean_boundary": {"method": "r²SCAN", "crystal": "fcc", "sigma": 5, "disorientation_deg": 36.87, "energy_J_m2": 0.631, "excess_volume_A": 0.43, "work_of_separation_J_m2": 1.7, "roomiest_hole_radius_A": 2.3, "roomiest_hole_radius_in_the_bulk_A": 2.0, "repeat_in_coincidence_cells": 1, "found_by": "A search of 11,416 trials on interatomic potentials, ranked by the learned PET-MAD, varied the grains' slide, the boundary's number of atoms and its repeat, at the crystal's composition. r²SCAN relaxed the lowest candidates, and this is the lowest of those that ended soundly, or the simplest that ties with it."}, "in_the_perfect_crystal": [{"form": "off its site, with one Al site left empty 1.6 Å away", "r²SCAN": {"site_without_the_guest": {"neighbours": "12 Al at a mean 2.82 Å", "Voronoi_volume_A3": 15.9}, "guest_off_that_site_A": 1.56, "guest_to_neighbours_A": {"Al": [1.94, 1.94, 1.94]}, "guest_Voronoi_volume_A3": 15.0, "largest_move_of_the_host_A": 0.16, "guest_Bader_charge_e": -1.08}}, {"form": "interstitial", "r²SCAN": {"nearest_site_of_the_clean_cell_A": 1.73, "guest_to_neighbours_A": {"Al": [2.0, 2.0, 2.0, 2.0]}, "guest_Voronoi_volume_A3": 11.7, "largest_move_of_the_host_A": 0.27, "guest_Bader_charge_e": -1.14, "above_the_lowest_eV": 0.31}}], "at_the_boundary": [{"form": "off its site, 0.2 Å from the plane, with one Al site left empty 1.6 Å away", "such_places_per_nm2": 7.93, "r²SCAN": {"site_without_the_guest": {"neighbours": "10 Al at a mean 2.79 Å", "Voronoi_volume_A3": 16.9}, "guest_off_that_site_A": 1.57, "guest_to_neighbours_A": {"Al": [1.82, 1.84]}, "guest_Voronoi_volume_A3": 17.0, "largest_move_of_the_host_A": 0.28, "segregation_energy_eV": -0.71}}, {"form": "in place of Al, on the plane (the roomiest site)", "such_places_per_nm2": 3.96, "r²SCAN": {"site_without_the_guest": {"neighbours": "14 Al at a mean 3.08 Å", "Voronoi_volume_A3": 19.9}, "guest_off_that_site_A": 1.39, "guest_to_neighbours_A": {"Al": [1.85, 1.85]}, "guest_Voronoi_volume_A3": 18.9, "largest_move_of_the_host_A": 0.1, "segregation_energy_eV": -0.63}}, {"form": "interstitial, on the plane", "such_places_per_nm2": 7.93, "r²SCAN": {"nearest_site_of_the_clean_cell_A": 1.33, "guest_to_neighbours_A": {"Al": [1.84, 2.02, 2.02]}, "guest_Voronoi_volume_A3": 14.1, "largest_move_of_the_host_A": 0.54, "segregation_energy_eV": -0.56}}, {"form": "interstitial, 0.4 Å from the plane", "such_places_per_nm2": 15.85, "r²SCAN": {"nearest_site_of_the_clean_cell_A": 1.15, "guest_to_neighbours_A": {"Al": [1.77, 1.95]}, "guest_Voronoi_volume_A3": 14.9, "largest_move_of_the_host_A": 0.74, "guest_Bader_charge_e": -1.05, "segregation_energy_eV": -0.56}}, {"form": "near a site of Al, whose atom it has pushed into a hole, on the plane", "such_places_per_nm2": 3.96, "r²SCAN": {"site_without_the_guest": {"neighbours": "14 Al at a mean 3.08 Å", "Voronoi_volume_A3": 19.9}, "guest_off_that_site_A": 0.62, "guest_to_neighbours_A": {"Al": [1.78, 1.98]}, "guest_Voronoi_volume_A3": 15.3, "largest_move_of_the_host_but_for_the_pushed_atom_A": 0.28, "guest_Bader_charge_e": -1.03, "segregation_energy_eV": -0.43}}, {"form": "in place of Al, 0.9 Å from the plane", "such_places_per_nm2": 7.93, "r²SCAN": {"site_without_the_guest": {"neighbours": "11 Al at a mean 2.84 Å", "Voronoi_volume_A3": 17.2}, "guest_off_that_site_A": 0.86, "guest_to_neighbours_A": {"Al": [1.88, 1.88]}, "guest_Voronoi_volume_A3": 16.5, "largest_move_of_the_host_A": 0.41, "segregation_energy_eV": -0.27}}, {"form": "off its site, 2.3 Å from the plane, with one Al site (the tightest) left empty 1.9 Å away", "such_places_per_nm2": 7.93, "r²SCAN": {"site_without_the_guest": {"neighbours": "12 Al at a mean 2.82 Å", "Voronoi_volume_A3": 15.9}, "guest_off_that_site_A": 1.89, "guest_to_neighbours_A": {"Al": [1.92, 1.94, 1.95]}, "guest_Voronoi_volume_A3": 15.7, "largest_move_of_the_host_A": 0.47, "segregation_energy_eV": -0.08}}], "lowest_form": {"segregation_energy_eV": {"r²SCAN": -0.71, "PBEsol": -0.55, "RPBE": -0.56}, "agreement": "The methods agree on the sign. In r²SCAN, PBEsol and RPBE the boundary binds the guest. They span 0.16 eV, or 23% of the largest."}, "cohesion": {"method": "The cell is parted at the weakest cut that was found for the clean boundary (others may be as weak) by 13 Å of vacuum, with a dipole correction, and relaxed. The change in the work of separation is the guest's energy on the faces less that in its lowest form at the boundary (Rice and Wang's measure), so a positive one strengthens it and a negative one embrittles it. This is ideal brittle parting, with no plasticity, and it matters only as far as the guest gathers there. r²SCAN relaxed 5 of the potential's forms on the faces.", "lab_check": "This sort passed its lab check, of the sign of a guest's effect on cohesion in metals. Most of those measurements are loose, and the size of the change is unchecked.", "with_the_guest_in_its_lowest_form_on_or_just_under_either_face": {"form": "added, 1.7 Å beyond the outermost plane of a face", "r²SCAN": {"guest_to_neighbours_A": {"Al": [1.66]}, "largest_move_of_the_host_A": 0.12, "guest_Bader_charge_e": -0.91, "change_in_work_function_eV": 0.46, "segregation_energy_eV": -2.09}, "change_in_work_of_separation_eV_per_guest": {"r²SCAN": -1.38, "PBEsol": -1.41, "RPBE": -1.53}, "at_this_coverage": {"r²SCAN": {"J_m2": -0.22, "percent_of_the_clean_work": -12.9}}, "agreement": "The methods agree on the sign. In r²SCAN, PBEsol and RPBE it lowers the work of separation of the boundary. They span 0.15 eV, or 10% of the largest."}, "with_the_guest_left_where_that_cut_finds_it": {"form": "0.4 Å beyond the outermost plane of a face, with one Al site left empty on the other face", "r²SCAN": {"site_without_the_guest": {"neighbours": "6 Al at a mean 2.76 Å"}, "guest_to_neighbours_A": {"Al": [1.83, 1.89]}, "largest_move_of_the_host_A": 0.15, "guest_Bader_charge_e": -1.01, "change_in_work_function_eV": 0.0, "segregation_energy_eV": -1.88}, "change_in_work_of_separation_eV_per_guest": {"r²SCAN": -1.17, "PBEsol": -1.24, "RPBE": -1.22}, "at_this_coverage": {"r²SCAN": {"J_m2": -0.19, "percent_of_the_clean_work": -10.9}}, "agreement": "The methods agree on the sign. In r²SCAN, PBEsol and RPBE it lowers the work of this parting, which isn't the easiest. They span 0.07 eV, or 6% of the largest."}}, "structure": {"about": "The lowest form at the boundary, relaxed in r²SCAN, in Å, from the guest outwards. The boundary is normal to z.", "cell": [[7.989, 6.316, 0.0], [-7.989, 6.316, 0.0], [0.0, 0.0, 28.652]], "atoms": "F 0.00 0.00 0.00; Al -1.04 0.66 1.34; Al 1.27 -1.33 0.13; Al -0.93 -1.88 -2.22; Al 1.06 -0.02 -2.88; Al 1.06 2.53 -1.63; Al -0.93 3.16 0.19; Al -0.98 -1.85 2.58; Al -3.06 -1.26 0.29; Al 3.09 0.58 -1.11; Al -0.95 -3.22 0.18; Al 1.00 0.00 3.22; Al 1.02 2.55 2.00; Al 3.04 0.61 1.48; Al -2.86 -0.03 -2.77; Al -0.92 1.85 -3.45; Al -2.88 2.48 -1.60; Al 3.09 -1.91 -2.18; Al 1.07 -3.78 -1.59; Al 3.01 3.04 0.19; Al 1.05 -3.74 1.97; Al -2.93 2.55 2.01; Al -2.96 0.00 3.24; Al 3.03 -1.88 2.55; Al -0.97 1.91 3.90; Al 3.13 -3.31 0.18; Al -0.93 -0.65 -4.77; Al 1.08 -2.54 -4.11; Al -0.93 4.42 -2.20; Al -2.93 -3.79 -1.61; Al 3.08 1.90 -3.56; Al -4.92 0.56 -1.09; Al -2.96 -3.76 2.00; Al 5.06 -1.17 0.24; Al -4.95 0.61 1.50; Al -0.96 4.46 2.58; Al 1.04 -2.51 4.49; Al -0.97 -0.63 5.15; Al 1.07 5.17 0.29; Al 3.03 1.92 3.92; Al 1.06 1.25 -5.39; Al -2.93 -2.53 -4.11; Al 3.06 -0.65 -4.75; Al 1.07 3.78 -4.12; Al -0.93 -4.41 -3.53; Al -4.93 -1.91 -2.19; Al 5.07 -0.03 -2.86; Al -4.95 -1.88 2.57; Al -2.96 -2.51 4.49; Al -0.96 -4.39 3.92; Al 5.03 -0.01 3.23; Al 1.03 3.80 4.50; Al 3.02 -0.62 5.13; Al 1.03 1.27 5.76; Al -2.92 1.24 -5.37; Al -2.92 3.77 -4.10; Al -4.92 1.89 -3.53; Al -2.96 3.81 4.50; Al -4.96 1.92 3.93; Al -2.96 1.27 5.78; Al -0.94 3.14 -6.00; Al -4.91 -0.65 -4.74; Al 1.06 -1.27 -6.65; Al -0.93 -3.17 -6.03; Al -4.96 -0.63 5.14; Al 7.07 0.59 -1.09; Al -0.96 -3.15 6.41; Al -0.96 3.16 6.41; Al 1.04 -1.25 7.03; Al 7.04 0.63 1.49; Al -2.94 -1.27 -6.65; Al -0.94 0.62 -7.30; Al 3.06 3.15 -6.03; Al 3.06 -3.17 -6.02; Al 1.07 -5.07 -5.39; Al -6.92 -0.03 -2.86; Al 5.06 1.25 -5.39; Al -6.95 -0.01 3.24; Al -2.96 -1.25 7.03; Al 1.04 -5.05 5.77; Al 3.03 -3.14 6.41; Al 5.03 1.27 5.77; Al 3.03 3.17 6.41; Al -0.96 0.64 7.68; Al 3.06 0.62 -7.28; Al 3.03 0.64 7.67; Al 1.05 2.53 -7.92; Al 1.06 5.05 -6.64; Al 5.05 -1.27 -6.65; Al 7.06 -0.64 -4.77; Al 1.03 5.07 7.04; Al 7.03 -0.62 5.15; Al 5.03 -1.25 7.03; Al 1.03 2.54 8.30; Al -2.94 2.52 -7.91; Al -0.94 -1.89 -8.56; Al -4.93 0.63 -7.28; Al 1.06 -3.79 -7.92; Al -4.96 0.64 7.68; Al -2.96 2.54 8.30; Al 1.04 -3.78 8.31; Al -0.96 -1.87 8.94; Al 1.05 0.01 -9.18; Al -2.94 -3.79 -7.92; Al 3.05 -1.89 -8.55; Al -2.96 -3.78 8.30; Al 3.03 -1.87 8.94; Al 1.04 0.02 9.57; Al -2.94 0.01 -9.18; Al -0.94 4.42 -8.54; Al -2.96 0.02 9.57; Al -0.97 4.44 8.94; Al -4.94 -1.89 -8.56; Al -0.95 1.90 -9.83; Al 7.06 0.63 -7.29; Al -4.96 -1.87 8.94; Al 7.02 0.64 7.68; Al -0.96 1.91 10.22; Al 3.05 1.90 -9.83; Al 5.04 0.01 -9.18; Al 1.05 -2.53 -10.41; Al 5.03 0.02 9.57; Al -0.95 -4.42 -9.84; Al 3.03 1.91 10.22; Al -2.95 -2.53 -10.41; Al 1.04 3.78 -10.41; Al 1.04 -2.52 10.80; Al -0.95 -0.60 -11.09; Al -4.95 1.90 -9.83; Al -0.96 -4.41 10.22; Al -2.95 3.78 -10.41; Al -2.96 -2.53 10.80; Al 1.04 3.79 10.80; Al -6.94 0.01 -9.18; Al 3.04 -0.60 -11.09; Al -4.96 1.91 10.22; Al -0.96 -0.60 11.48; Al -2.96 3.79 10.80; Al -6.95 0.02 9.57; Al 1.05 1.26 -11.75; Al 3.03 -0.60 11.48; Al -4.95 -0.60 -11.09; Al -2.95 1.26 -11.75; Al 1.04 1.27 12.14; Al -4.96 -0.60 11.48; Al -2.96 1.26 12.14; Al -0.96 3.15 -12.34; Al -0.96 -3.16 -12.34; Al 1.04 -5.05 -11.75; Al 5.04 1.26 -11.75; Al 1.04 -1.22 -12.84; Al 3.04 3.15 -12.34; Al 3.04 -3.16 -12.34; Al 7.03 -0.61 -11.09; Al -0.96 3.15 12.73; Al -0.96 -3.16 12.73; Al 1.04 -5.05 12.14; Al 5.03 1.26 12.14; Al -2.96 -1.22 -12.84; Al 1.04 -1.22 13.24; Al 3.04 3.15 12.73; Al 3.04 -3.16 12.73; Al 7.03 -0.60 11.48; Al -2.96 -1.22 13.24; Al 5.03 -1.22 -12.84; Al 1.04 5.10 -12.84; Al -0.96 0.56 -14.13; Al 5.03 -1.22 13.24; Al 1.04 5.10 13.24; Al 1.04 2.62 -14.13; Al 3.04 0.56 -14.13; Al 1.04 -3.70 -14.13; Al -2.96 2.62 -14.13; Al -2.96 -3.70 -14.13; Al -4.95 0.56 -14.13; Al 7.03 0.56 -14.13"}, "run_times": ["relaxations with the learned potential PET-MAD, which propose the guest's sites, 4 runs (176 to 256 atoms): 229 to 728 s each on 16 vCPUs (AMD EPYC).", "r²SCAN relaxation, 22 runs (176 to 257 atoms): 133 to 470 s each on 8 vCPUs (AMD EPYC, Intel Xeon).", "r²SCAN single point, with a search for lower electronic states, in the DFT code, 2 runs (176 to 256 atoms): 211 to 446 s each on 32 vCPUs (AMD EPYC).", "r²SCAN single point, with a search for lower electronic states, in the DFT code, 5 runs (176 to 257 atoms): 24 to 55 s each on one H100.", "PBEsol stresses of the perfect crystal, for its lattice, in the DFT code (1 atoms): 4 s on 16 vCPUs (AMD EPYC).", "PBEsol single point, with a search for lower electronic states, in the DFT code, 5 runs (176 to 256 atoms): 16 to 28 s each on one H100.", "RPBE stresses of the perfect crystal, for its lattice, in the DFT code (1 atoms): 4 s on 16 vCPUs (AMD EPYC).", "RPBE single point, with a search for lower electronic states, in the DFT code, 5 runs (176 to 256 atoms): 17 to 28 s each on one H100.", "r²SCAN single point, with a search for lower electronic states, in the DFT code, 8 runs (176 to 177 atoms): 417 to 536 s each on 16 vCPUs (AMD EPYC, Intel Xeon, Intel Xeon 6975P-C).", "PBEsol single point, with a search for lower electronic states, in the DFT code, 2 runs (176 atoms): 156 to 206 s each on 16 vCPUs (AMD EPYC).", "RPBE single point, with a search for lower electronic states, in the DFT code, 2 runs (176 atoms): 254 to 273 s each on 16 vCPUs (AMD EPYC, Intel Xeon).", "r²SCAN single point, with a search for lower electronic states, in the DFT code, in which at least one calculation stopped for want of memory: 46 s on 16 vCPUs (Intel Xeon)."]}